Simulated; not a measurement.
{"subject": "Diffusion of Cl along the coincidence interface of Mo(110) with bcc Ta(110)", "series": ["Solutes and the host's own atoms diffusing along the coincidence interface of Mo(110) with bcc Ta(110), in which the moving element changes", "Diffusion of Cl along interfaces of Mo (bcc), in which the liner or cap changes"], "method": "Plane-wave PAW r²SCAN, at a cutoff of 450 eV, with no spin–orbit coupling, zero-point energy, tunnelling or entropy. The periodic cell has 87 sites and one defect, 8.2 Å from its images. Its size is fixed, as are the atoms at its second interface, 13.6 Å away through the Mo and 9.3 Å on the other side. The perfect crystal's cell has 128 sites, and meshes that are about as dense. A learned potential proposed the defect's forms and the hops between them, some of several atoms at once, from 4.5 Å into the Mo, where heights are negative, to 1.0 Å beyond the interface. The guest wasn't tried on the sites of the Ta or inside that, where it may lie lower. An optimiser of ours then relaxed on r²SCAN's forces the forms that might be lowest, and the forms and saddles of the lowest routes, aiming at 0.03 eV/Å, on 6 k-points and with a Gaussian smearing of 0.25 eV. Those runs had no spin. It passed by those of the host's hops that the potential, corrected by the case's DFT results, put about 0.3 eV or more under their route's top. Hops in which atoms pass from site to site in a ring round the cell were left out. Each relaxed hop was traced from end to end, in steps that move no atom by more than about 1 Å, so a short one may have no points but its ends and its top. No frequencies were calculated. Each energy is a single point on 38 k-points, with a search for lower electronic states, extrapolated from a smearing of 0.15 eV. There the program solves a few k-points and interpolates to the rest, and the search's trials take a coarser mesh. The other methods are such single points on r²SCAN's deciding structures, on 38 k-points, scaled to their own volume of Mo: PBEsol (390 eV, lengths × 0.9932) and RPBE (390 eV, lengths × 1.008). Lengths, charges and moments are r²SCAN's. A route is a chain of hops that carries Cl on without end, at least partly along the named direction, and its migration barrier is its highest point over that defect's lowest form. A guest and its vacancy or extra atom travel together, within about half the cell's width, so routes on which they part are left out. Each activation energy counts from the lowest state in its own cell, so where the interface binds the mover it can have a higher one than the crystal and still carry more. An activation energy adds the cost of forming that defect from the lowest state of Cl in the same cell, with the host's atoms taken from or given to the perfect crystal.", "known_errors": "In random cases without a gap, a second search, twice as hard and on another potential, changed the easiest direction's value by 0.03 eV on average (2% of the mean value), and by over 0.1 eV in 4 of 32, and the other direction's by 0.02 eV on average (1% of the mean value), and by over 0.1 eV in 3 of 32. In tests, mostly of metals' grain boundaries, a new search in a cell of about twice the area changed the easiest direction's value by 0.15 eV on average (8% of the mean value), and by over 0.1 eV in 7 of 12, and the other direction's by 0.13 eV on average (6% of the mean value), and by over 0.1 eV in 3 of 11. One ordered boundary or interface at 0 K isn't a real one, which is more disordered and has many routes.", "lab_check": "This sort missed its lab check, of activation energies along wires' interfaces. Differences between liners or caps were off by 0.39 eV, or 128% of their measured size. Real liners and caps are often amorphous, and ours are crystals.", "clean_interface": {"method": "r²SCAN", "surface_cells_of_wire_and_partner": [9, 8], "angle_between_their_shortest_lattice_vectors_deg": 19.5, "wire_strain_percent": 0, "partner_principal_strains_percent": [1.1, 1.1], "wire_thickness_A": 13.6, "partner_thickness_A": 9.3, "wire_atoms_in_a_full_layer": 9, "wire_atoms_added_at_the_interface": 1, "wires_outer_layers": [{"atoms": 1, "spacing_from_the_partners_first_layer_A": 0.08}, {"atoms": 9, "spacing_from_the_partners_first_layer_A": 2.32}], "pairs_across_the_interface": {"Mo-Ta": {"shortest_A": 2.66, "within_3.89_A": {"pairs_per_nm2": 64.9, "mean_A": 3.0}}}, "work_of_separation_J_m2": 5.29, "parted_face": "The faces keep the interface's own arrangement or number of atoms, so they aren't both perfect.", "work_of_adhesion_against_a_perfect_face_J_m2": 5.01, "work_of_parting_one_layer_within_the_wire_J_m2": 6.02, "found_by": "learned potentials' searches over translations and the number of the wire's atoms, with the lowest forms relaxed in r²SCAN. The orientation and termination were chosen, and the interface was kept sharp."}, "doubts": ["Some of these results are doubtful; see the notes after them."], "in_the_perfect_crystal": [{"defect": "Cl on a site", "searched": {"PET-MAD": {"starts": 5, "forms": 1}, "r²SCAN": {"forms": 1}}, "forms": [{"form": "A", "Cl": {"neighbours_A": {"Mo": [2.49, 2.49, 2.49, 2.49]}, "next_atom_beyond_those_A": 2.77, "Voronoi_volume_A3": 15.7, "from_the_nearest_Mo_site_A": 0.47, "Bader_charge_e": -0.8}, "over_the_lowest_form_eV": {"r²SCAN": 0.0}}], "lowest_form_over_the_lowest_state_of_Cl_here_eV": {"r²SCAN": 0.0, "PBEsol": 0.0, "RPBE": 0.0}}, {"defect": "Cl in place of Mo, with one Mo vacancy", "not_calculated": "The learned potential put this defect's forms, and any routes that it found, over 1 eV above another's."}, {"defect": "Cl as an interstitial, or on a site beside an interstitial Mo atom", "searched": {"PET-MAD": {"starts": 42, "forms": 2, "paths": 99}, "r²SCAN": {"forms": 2, "paths": 4, "further_tops_looked_at": 4}}, "forms": [{"form": "A", "Cl": {"neighbours_A": {"Mo": [2.17, 2.17, 2.17, 2.17]}, "next_atom_beyond_those_A": 2.86, "Voronoi_volume_A3": 12.3, "from_the_nearest_Mo_site_A": 1.76, "Bader_charge_e": -0.99}, "over_the_lowest_form_eV": {"r²SCAN": 0.0}}], "lowest_form_over_the_lowest_state_of_Cl_here_eV": {"r²SCAN": 2.98, "PBEsol": 3.1, "RPBE": 2.92}, "main_hops": [{"hop": 1, "between_forms": ["A", "A"], "atoms_that_move_A": [["Cl", 1.11]], "Cl_at_the_top": {"neighbours_A": {"Mo": [2.15, 2.15, 2.17, 2.38, 2.4]}, "next_atom_beyond_those_A": 2.9, "Voronoi_volume_A3": 12.5, "Bader_charge_e": -0.99}, "top_over_its_two_ends_eV": {"r²SCAN": [0.09, 0.09]}, "top_over_the_lowest_form_eV": {"r²SCAN": 0.09}}], "lowest_route_in_any_direction": {"hops_in_a_repeat": 3, "repeat_A": 2.74, "highest_hop": 1, "migration_barrier_eV": {"r²SCAN": 0.09, "PBEsol": 0.06, "RPBE": 0.08}}}], "at_the_interface": [{"defect": "Cl on a site", "searched": {"PET-MAD": {"starts": 35, "forms": 20}, "r²SCAN": {"forms": 1}}, "forms": [{"form": "A", "Cl": {"height_A": 0.78, "neighbours_A": {"Mo": [2.5, 2.59, 3.07, 3.14], "Ta": [2.53, 2.63, 2.69, 2.7, 2.78, 3.08, 3.09]}, "next_atom_beyond_those_A": 4.01, "Voronoi_volume_A3": 15.3, "from_the_nearest_Mo_site_A": 0.46, "Bader_charge_e": -1.0}, "over_the_lowest_form_eV": {"r²SCAN": 0.0}}], "lowest_form_over_the_lowest_state_of_Cl_here_eV": {"r²SCAN": 0.0, "PBEsol": 0.0, "RPBE": 0.0}}, {"defect": "Cl in place of Mo, with one Mo vacancy", "searched": {"PET-MAD": {"starts": 292, "forms": 200, "paths": 768}, "r²SCAN": {"forms": 31, "paths": 13, "further_tops_looked_at": 45}}, "forms": [{"form": "A", "Cl": {"height_A": -0.52, "neighbours_A": {"Ta": [2.38, 2.66, 2.66], "Mo": [2.39, 2.66, 2.67]}, "next_atom_beyond_those_A": 3.03, "Voronoi_volume_A3": 17.1, "from_the_nearest_Mo_site_A": 1.26, "Bader_charge_e": -0.91}, "emptiest_Mo_site_before_it_was_emptied": {"height_A": 0.97, "neighbours_A": {"Mo": [2.65, 2.82, 3.18, 3.18], "Ta": [2.66, 2.67, 2.67, 2.76, 2.76, 2.91, 3.26]}, "next_atom_beyond_those_A": 3.45, "Voronoi_volume_A3": 16.6}, "nearest_atom_to_that_site_now_A": 1.55, "Cl_to_that_A": 1.55, "host_atoms_well_off_their_sites": 5, "over_the_lowest_form_eV": {"r²SCAN": 0.0}}, {"form": "B", "Cl": {"height_A": -1.86, "neighbours_A": {"Mo": [2.52, 2.53, 2.53, 2.83, 2.89, 2.9], "Ta": [2.69]}, "next_atom_beyond_those_A": 3.31, "Voronoi_volume_A3": 18.8, "from_the_nearest_Mo_site_A": 0.99, "Bader_charge_e": -0.79}, "emptiest_Mo_site_before_it_was_emptied": {"height_A": -3.48, "neighbours_A": {"Mo": [2.71, 2.72, 2.72, 2.73, 2.73, 2.73, 2.73, 2.73, 3.14, 3.15, 3.15, 3.15, 3.15, 3.16]}, "next_atom_beyond_those_A": 4.43, "Voronoi_volume_A3": 15.6}, "nearest_atom_to_that_site_now_A": 1.81, "Cl_to_that_A": 1.81, "over_the_lowest_form_eV": {"r²SCAN": 2.75}}, {"form": "C", "Cl": {"height_A": -1.88, "neighbours_A": {"Mo": [2.39, 2.39, 2.4, 2.41]}, "next_atom_beyond_those_A": 3.18, "Voronoi_volume_A3": 17.8, "from_the_nearest_Mo_site_A": 0.91, "Bader_charge_e": -0.8}, "emptiest_Mo_site_before_it_was_emptied": {"height_A": -3.48, "neighbours_A": {"Mo": [2.71, 2.71, 2.73, 2.73, 2.73, 2.73, 2.73, 2.73, 3.15, 3.15, 3.15, 3.15, 3.15, 3.15]}, "next_atom_beyond_those_A": 4.44, "Voronoi_volume_A3": 15.6}, "nearest_atom_to_that_site_now_A": 2.24, "Cl_to_that_A": 2.24, "over_the_lowest_form_eV": {"r²SCAN": 3.46}}], "lowest_form_over_the_lowest_state_of_Cl_here_eV": {"r²SCAN": 0.76, "PBEsol": 0.94, "RPBE": 0.61}, "main_hops": [{"hop": 1, "between_forms": ["C", "one that isn't listed"], "atoms_that_move_A": [["Mo", 2.81], ["Cl", 1.03]], "Cl_at_the_top": {"height_A": -0.85, "neighbours_A": {"Mo": [2.37, 2.4, 2.47], "Ta": [2.43, 2.64]}, "next_atom_beyond_those_A": 3.05, "Voronoi_volume_A3": 15.9, "Bader_charge_e": -0.89}, "top_over_the_lowest_form_eV": {"r²SCAN": 5.19}}, {"hop": 2, "between_forms": ["one that isn't listed", "one that isn't listed"], "atoms_that_move_A": [["Mo", 2.82], ["Cl", 1.16]], "Cl_at_the_top": {"height_A": -1.57, "neighbours_A": {"Mo": [2.46, 2.51, 2.55, 2.65], "Ta": [2.6]}, "next_atom_beyond_those_A": 2.97, "Voronoi_volume_A3": 16.8, "Bader_charge_e": -0.82}, "top_over_the_lowest_form_eV": {"r²SCAN": 5.21}}, {"hop": 3, "between_forms": ["C", "B"], "atoms_that_move_A": [["Mo", 2.8], ["Cl", 1.03]], "Cl_at_the_top": {"height_A": -1.22, "neighbours_A": {"Mo": [2.46, 2.48, 2.62, 2.62, 2.64], "Ta": [2.52]}, "next_atom_beyond_those_A": 3.08, "Voronoi_volume_A3": 15.6, "Bader_charge_e": -0.87}, "top_over_its_two_ends_eV": {"r²SCAN": [1.79, 2.51]}, "top_over_the_lowest_form_eV": {"r²SCAN": 5.26}}], "lowest_route_along_[-111]": {"highest_hop": 3, "migration_barrier_eV": {"r²SCAN": 5.26, "PBEsol": 4.98, "RPBE": 4.84}}, "lowest_route_along_[1-12]": {"highest_hop": 3, "migration_barrier_eV": {"r²SCAN": 5.26, "PBEsol": 4.98, "RPBE": 4.84}}}, {"defect": "Cl as an interstitial, or on a site beside an interstitial Mo atom", "searched": {"PET-MAD": {"starts": 311, "forms": 80, "paths": 149}, "r²SCAN": {"forms": 6, "paths": 5, "further_tops_looked_at": 4}}, "forms": [{"form": "A", "Cl": {"height_A": -0.01, "neighbours_A": {"Mo": [2.23, 2.29, 2.31], "Ta": [2.24, 2.31, 2.49]}, "next_atom_beyond_those_A": 3.32, "Voronoi_volume_A3": 12.5, "from_the_nearest_Mo_site_A": 1.9, "Bader_charge_e": -1.16}, "host_atoms_well_off_their_sites": 1, "over_the_lowest_form_eV": {"r²SCAN": 0.0}}, {"form": "B", "Cl": {"height_A": 0.05, "neighbours_A": {"Mo": [2.26, 2.32, 2.35], "Ta": [2.27, 2.46, 2.57]}, "next_atom_beyond_those_A": 3.15, "Voronoi_volume_A3": 13.2, "from_the_nearest_Mo_site_A": 2.03, "Bader_charge_e": -1.08}, "host_atoms_well_off_their_sites": 1, "over_the_lowest_form_eV": {"r²SCAN": 0.02}}, {"form": "C", "Cl": {"height_A": -0.0, "neighbours_A": {"Mo": [2.24, 2.29, 2.31], "Ta": [2.24, 2.31, 2.49]}, "next_atom_beyond_those_A": 3.32, "Voronoi_volume_A3": 12.5, "from_the_nearest_Mo_site_A": 1.91, "Bader_charge_e": -1.16}, "host_atoms_well_off_their_sites": 1, "over_the_lowest_form_eV": {"r²SCAN": 0.05}}, {"form": "D", "Cl": {"height_A": -0.05, "neighbours_A": {"Mo": [2.22, 2.27, 2.29], "Ta": [2.23, 2.34, 2.47]}, "next_atom_beyond_those_A": 3.3, "Voronoi_volume_A3": 12.3, "from_the_nearest_Mo_site_A": 1.89, "Bader_charge_e": -1.16}, "host_atoms_well_off_their_sites": 1, "over_the_lowest_form_eV": {"r²SCAN": 0.13}}], "lowest_form_over_the_lowest_state_of_Cl_here_eV": {"r²SCAN": 3.14, "PBEsol": 3.17, "RPBE": 3.15}, "main_hops": [{"hop": 1, "between_forms": ["one that isn't listed", "A"], "atoms_that_move_A": [["Cl", 1.58]], "Cl_at_the_top": {"height_A": 0.19, "neighbours_A": {"Mo": [2.22, 2.43, 2.56], "Ta": [2.25, 2.35, 2.79]}, "next_atom_beyond_those_A": 2.85, "Voronoi_volume_A3": 13.6, "Bader_charge_e": -1.07}, "top": "A saddle that converged only to 0.13 eV/Å.", "top_over_the_lowest_form_eV": {"r²SCAN": 0.51}}, {"hop": 2, "between_forms": ["one that isn't listed", "one that isn't listed"], "atoms_that_move_A": [["Cl", 1.86], ["Ta", 1.28], ["Ta", 1.18]], "Cl_at_the_top": {"height_A": 0.07, "neighbours_A": {"Mo": [2.15, 2.38], "Ta": [2.23, 2.27, 2.37]}, "next_atom_beyond_those_A": 2.71, "Voronoi_volume_A3": 12.7, "Bader_charge_e": -1.16}, "top_over_the_lowest_form_eV": {"r²SCAN": 0.53}}, {"hop": 3, "between_forms": ["D", "B"], "atoms_that_move_A": [["Cl", 2.84], ["Ta", 1.11], ["Ta", 0.81]], "Cl_at_the_top": {"height_A": 0.1, "neighbours_A": {"Mo": [2.15, 2.41], "Ta": [2.24, 2.26, 2.36]}, "next_atom_beyond_those_A": 2.71, "Voronoi_volume_A3": 12.7, "Bader_charge_e": -1.17}, "top_over_its_two_ends_eV": {"r²SCAN": [0.41, 0.52]}, "top_over_the_lowest_form_eV": {"r²SCAN": 0.54}}, {"hop": 4, "between_forms": ["A", "D"], "atoms_that_move_A": [["Cl", 1.77], ["Ta", 0.92], ["Ta", 0.86]], "Cl_at_the_top": {"height_A": -0.04, "neighbours_A": {"Mo": [2.2, 2.21, 2.62], "Ta": [2.22, 2.32, 2.66, 2.81]}, "next_atom_beyond_those_A": 3.24, "Voronoi_volume_A3": 12.6, "Bader_charge_e": -1.17}, "top_over_its_two_ends_eV": {"r²SCAN": [0.6, 0.47]}, "top_over_the_lowest_form_eV": {"r²SCAN": 0.6}}], "lowest_route_along_[-111]": {"hops_in_a_repeat": 5, "repeat_A": {"[-111]": 2.73, "[1-12]": 7.72}, "highest_hop": 4, "migration_barrier_eV": {"r²SCAN": 0.6, "PBEsol": 0.61, "RPBE": 0.54}}, "lowest_route_along_[1-12]": {"hops_in_a_repeat": 5, "repeat_A": {"[-111]": 2.73, "[1-12]": 7.72}, "highest_hop": 4, "migration_barrier_eV": {"r²SCAN": 0.6, "PBEsol": 0.61, "RPBE": 0.54}}}], "result": {"in the perfect crystal": {"carried_in_r²SCAN_by": "Cl as an interstitial, or on a site beside an interstitial Mo atom", "activation_energy_eV": {"r²SCAN": 3.07, "PBEsol": 3.16, "RPBE": 2.99}}, "along [-111]": {"carried_in_r²SCAN_by": "Cl as an interstitial, or on a site beside an interstitial Mo atom", "activation_energy_eV": {"r²SCAN": 3.74, "PBEsol": 3.78, "RPBE": 3.69}}, "along [1-12]": {"carried_in_r²SCAN_by": "Cl as an interstitial, or on a site beside an interstitial Mo atom", "activation_energy_eV": {"r²SCAN": 3.74, "PBEsol": 3.78, "RPBE": 3.69}}, "segregation_energy_eV_negative_if_bound": {"r²SCAN": -1.85, "PBEsol": -1.65, "RPBE": -1.58}, "easiest_top_over_the_lowest_state_in_the_perfect_crystal_eV": {"r²SCAN": 1.9, "PBEsol": 2.13, "RPBE": 2.1}, "easiest_direction_less_the_perfect_crystal_eV": {"r²SCAN": 0.67, "PBEsol": 0.62, "RPBE": 0.69}, "agreement": "The methods agree on the sign. In r²SCAN, PBEsol and RPBE the activation energy is higher along the interface. They span 0.07 eV, or 10% of the largest.", "with_the_segregation_energy_counted": {"about": "That difference plus the segregation energy is the change in the activation energy of the flux of Cl, while it's dilute and in equilibrium with the perfect crystal. A strongly bound one soon fills its sites, and then gains less.", "easiest_direction_less_the_perfect_crystal_eV": {"r²SCAN": -1.17, "PBEsol": -1.03, "RPBE": -0.89}, "agreement": "The methods agree on the sign. In r²SCAN, PBEsol and RPBE that flux has a lower activation energy along the interface. They span 0.28 eV, or 24% of the largest."}, "log10_rates": {"about": "The common logarithm of (kT/h) exp(−E/kT), per second, with that activation energy as E. The prefactor is assumed, and entropies and correlation are left out, so it may be off by a few powers of ten.", "at_100_C": {"easiest direction": {"r²SCAN": -37.6, "PBEsol": -38.2, "RPBE": -36.9, "spread": 1.3}, "perfect crystal": {"r²SCAN": -28.6, "PBEsol": -29.8, "RPBE": -27.5, "spread": 2.3}}, "at_400_C": {"easiest direction": {"r²SCAN": -14.9, "PBEsol": -15.2, "RPBE": -14.5, "spread": 0.7}, "perfect crystal": {"r²SCAN": -9.8, "PBEsol": -10.5, "RPBE": -9.2, "spread": 1.3}}}}, "structures": {"of": "Cl as an interstitial, or on a site beside an interstitial Mo atom, at the interface, relaxed in r²SCAN", "cell_A": [[8.1857, 0.0, 0.0], [-2.7286, 7.7175, 0.0], [-0.6268, 1.2572, 22.9193]], "interface_at_z_A": 11.46, "symbols": "Ta Ta Ta Ta Ta Ta Ta Ta Mo Mo Mo Mo Mo Mo Mo Mo Mo Ta Ta Ta Ta Ta Ta Ta Ta Ta Ta Ta Ta Ta Ta Ta Ta Ta Ta Ta Ta Ta Ta Ta Ta Mo Mo Mo Mo Mo Mo Mo Mo Mo Mo Mo Mo Mo Mo Mo Mo Mo Mo Mo Mo Mo Mo Mo Mo Mo Mo Mo Mo Mo Mo Mo Mo Mo Mo Mo Mo Mo Mo Mo Mo Mo Mo Mo Mo Mo Mo Cl", "lowest_form_A": [[-2.02, 7.84, 19.58], [3.49, 6.99, 19.61], [0.82, 6.13, 19.58], [0.76, 3.13, 19.57], [6.14, 2.07, 19.58], [3.36, 1.29, 19.56], [-1.84, 4.96, 19.56], [3.58, 4.18, 19.58], [4.36, 8.44, 21.98], [6.14, 3.33, 22.01], [5.17, 5.88, 21.93], [-1.05, 8.41, 22.01], [0.69, 3.27, 22.15], [-0.28, 5.82, 22.01], [1.68, 8.35, 21.93], [3.44, 3.19, 22.01], [2.49, 5.8, 21.98], [4.04, 2.11, 12.44], [1.34, 1.92, 12.56], [6.79, 1.88, 12.43], [4.95, 7.05, 12.47], [3.0, 4.78, 12.57], [-0.27, 4.42, 13.2], [2.17, 7.3, 12.53], [-0.54, 7.11, 12.58], [6.08, 2.32, 15.0], [3.41, 1.12, 14.97], [-2.06, 8.06, 14.99], [-1.98, 5.27, 15.11], [3.58, 3.98, 15.08], [0.82, 3.11, 15.2], [3.53, 7.02, 15.01], [0.93, 6.05, 15.04], [7.54, 1.22, 17.3], [2.11, 7.95, 17.28], [-0.59, 7.0, 17.3], [-0.58, 4.11, 17.34], [4.87, 3.13, 17.29], [2.11, 2.15, 17.33], [4.85, 6.05, 17.32], [2.16, 5.07, 17.33], [4.06, 5.85, 1.27], [5.89, 0.7, 1.29], [4.95, 3.29, 1.3], [-1.41, 5.86, 1.29], [0.42, 0.71, 1.29], [-0.53, 3.31, 1.28], [1.33, 5.84, 1.29], [3.18, 0.68, 1.28], [2.24, 3.28, 1.29], [3.14, 4.56, 3.49], [2.24, 7.13, 3.48], [4.06, 1.99, 3.48], [5.87, 4.56, 3.48], [4.97, 7.13, 3.49], [6.79, 1.99, 3.48], [0.42, 4.56, 3.48], [-0.49, 7.13, 3.48], [1.33, 1.99, 3.48], [2.24, 3.27, 5.69], [1.32, 5.84, 5.7], [3.15, 0.69, 5.7], [4.97, 3.27, 5.7], [4.06, 5.85, 5.7], [5.88, 0.69, 5.68], [-0.5, 3.27, 5.7], [-1.4, 5.84, 5.71], [0.41, 0.69, 5.7], [1.32, 1.96, 7.89], [0.41, 4.55, 7.89], [-1.47, 5.84, 10.18], [4.08, 1.95, 7.87], [3.16, 4.56, 7.89], [2.24, 7.14, 7.9], [6.77, 1.97, 7.92], [5.87, 4.56, 7.92], [4.97, 7.12, 7.93], [0.43, 0.66, 10.14], [5.54, 4.49, 12.5], [3.14, 0.66, 10.14], [2.39, 3.14, 9.94], [1.3, 5.94, 10.06], [5.86, 0.69, 10.13], [4.97, 3.26, 10.14], [4.03, 5.85, 10.13], [-0.5, 7.12, 7.9], [-0.57, 3.25, 10.11], [1.08, 4.13, 11.45]], "top_of_the_easiest_route_A": [[-2.02, 7.84, 19.58], [3.49, 6.99, 19.61], [0.82, 6.13, 19.58], [0.76, 3.13, 19.57], [6.14, 2.07, 19.58], [3.36, 1.29, 19.56], [-1.84, 4.96, 19.56], [3.58, 4.18, 19.58], [4.36, 8.44, 21.98], [6.14, 3.33, 22.01], [5.17, 5.88, 21.93], [-1.05, 8.41, 22.01], [0.69, 3.27, 22.15], [-0.28, 5.82, 22.01], [1.68, 8.35, 21.93], [3.44, 3.19, 22.01], [2.49, 5.8, 21.98], [4.17, 2.04, 12.46], [1.6, 1.84, 13.22], [6.87, 1.92, 12.4], [4.96, 7.03, 12.5], [2.97, 4.61, 12.4], [0.07, 4.61, 12.78], [2.19, 7.18, 12.51], [-0.52, 7.12, 12.59], [6.12, 2.18, 14.99], [3.49, 1.06, 15.09], [-2.09, 7.93, 15.13], [-1.9, 5.13, 14.97], [3.57, 3.91, 15.0], [0.69, 3.19, 15.25], [3.53, 6.89, 15.01], [0.89, 5.99, 15.05], [7.54, 1.19, 17.34], [2.13, 7.9, 17.31], [-0.6, 6.96, 17.33], [-0.6, 4.09, 17.34], [4.86, 3.1, 17.27], [2.11, 2.13, 17.36], [4.88, 6.0, 17.28], [2.17, 5.03, 17.32], [4.06, 5.88, 1.26], [5.89, 0.73, 1.28], [4.96, 3.31, 1.29], [-1.41, 5.88, 1.29], [0.42, 0.73, 1.29], [-0.53, 3.33, 1.27], [1.34, 5.86, 1.28], [3.18, 0.7, 1.27], [2.24, 3.3, 1.28], [3.15, 4.6, 3.48], [2.24, 7.17, 3.47], [4.06, 2.02, 3.47], [5.87, 4.6, 3.47], [4.97, 7.17, 3.48], [6.79, 2.02, 3.47], [0.42, 4.6, 3.47], [-0.49, 7.17, 3.47], [1.33, 2.02, 3.47], [2.24, 3.32, 5.68], [1.33, 5.9, 5.68], [3.16, 0.74, 5.69], [4.97, 3.32, 5.68], [4.06, 5.9, 5.67], [5.89, 0.73, 5.68], [-0.49, 3.32, 5.68], [-1.4, 5.9, 5.69], [0.42, 0.74, 5.69], [1.32, 2.01, 7.86], [0.43, 4.63, 7.88], [-1.43, 5.92, 10.16], [4.09, 2.0, 7.86], [3.18, 4.64, 7.84], [2.24, 7.18, 7.91], [6.78, 2.02, 7.88], [5.86, 4.64, 7.88], [4.98, 7.19, 7.93], [0.47, 0.71, 10.13], [5.66, 4.49, 12.44], [3.18, 0.69, 10.15], [2.43, 3.29, 9.85], [1.28, 5.9, 10.13], [5.89, 0.72, 10.13], [4.97, 3.32, 10.11], [4.03, 5.9, 10.13], [-0.48, 7.18, 7.9], [-0.66, 3.41, 9.95], [0.93, 2.95, 11.42]]}, "notes_on_the_results": {"doubts": ["For Cl in place of Mo, with one Mo vacancy, at the interface: the host can rebuild around it into a structure that is 1.32 eV lower in r²SCAN, at the relaxations' settings. That was set aside, so its forms here are only metastable, and a route through rebuilt ones might have a lower top.", "For Cl as an interstitial, or on a site beside an interstitial Mo atom, at the interface: the host can rebuild around it into a structure that is 1.66 eV lower in r²SCAN, at the relaxations' settings. That was set aside, so its forms here are only metastable, and a route through rebuilt ones might have a lower top.", "For Cl as an interstitial, or on a site beside an interstitial Mo atom, at the interface: it probably lies lower just beyond the searched zone, so it may not stay at the interface.", "One added Mo atom has entered the first layer of Ta, so this interface isn't quite sharp, and further mixing wasn't tried."]}, "run_times": ["search for forms and paths on the learned potential PET-MAD, 29 runs (86 to 129 atoms): 2 to 2,077 s each on 8 vCPUs (AMD EPYC, Intel Xeon).", "search for forms and paths on the learned potential PET-MAD, 2 runs (86 to 88 atoms): 797 to 3,107 s each on 16 vCPUs (Intel Xeon).", "r²SCAN relaxations of forms, paths and saddles in the DFT code, 91 runs (86 to 129 atoms): 185 to 7,819 s each on 8 vCPUs (AMD EPYC, AMD EPYC 9755, Intel Xeon, Intel Xeon 6975P-C).", "r²SCAN single point, with a search for lower electronic states, in the DFT code, 16 runs (86 to 88 atoms): 954 to 1,709 s each on 8 vCPUs (AMD EPYC, AMD EPYC 9755, Intel Xeon).", "PBEsol stresses of the perfect crystal, for its lattice, in the DFT code (1 atoms): 5 s on 16 vCPUs (AMD EPYC).", "PBEsol single point, with a search for lower electronic states, in the DFT code, 8 runs (86 to 88 atoms): 394 to 770 s each on 8 vCPUs (AMD EPYC 9755, Intel Xeon).", "RPBE stresses of the perfect crystal, for its lattice, in the DFT code (1 atoms): 4 s on 16 vCPUs (AMD EPYC).", "RPBE single point, with a search for lower electronic states, in the DFT code, 8 runs (86 to 88 atoms): 372 to 660 s each on 8 vCPUs (AMD EPYC, AMD EPYC 9755).", "r²SCAN single point, with a search for lower electronic states, in the DFT code, 4 runs (128 to 129 atoms): 265 to 464 s each on 16 vCPUs (AMD EPYC, Intel Xeon).", "PBEsol single point, with a search for lower electronic states, in the DFT code, 3 runs (128 to 129 atoms): 278 to 486 s each on 16 vCPUs (Intel Xeon).", "RPBE single point, with a search for lower electronic states, in the DFT code, 3 runs (128 to 129 atoms): 209 to 418 s each on 16 vCPUs (AMD EPYC, Intel Xeon, Intel Xeon 6975P-C).", "PBEsol single point, with a search for lower electronic states, in the DFT code (128 atoms): 24 s on one H200.", "RPBE single point, with a search for lower electronic states, in the DFT code (128 atoms): 18 s on one H200."]}